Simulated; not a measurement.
{"property": "segregation of a dopant, solute or vacancy to a planar fault", "host": "Ag", "host_structure": "fcc", "fault": "coherent twin boundary on (1 1 1)", "guest": "interstitial O", "series": ["Interstitials at the coherent twin boundary on (1 1 1) in fcc Ag"], "definition": "A segregation energy is that of the cell with the guest at a site, less that with it at the reference, 8.3 Å from the fault's middle. A negative one means that the fault binds the guest.", "method": "r²SCAN in VASP 6.6.1, with plane waves and PAW, in a fixed periodic cell of 168 sites, in which the faults lie 17 Å apart and the guest 10.1 Å from its images. The learned potential PET-MAD, which knows no charge, relaxed 11 starts, in the empty spheres near the fault and far from it. r²SCAN relaxed every atom from 6 starts, among them the potential's lowest forms, with no shake to break a start's symmetry. It took the PAW files Ag and O, and our own optimiser moved the atoms. Any Bader charges are critic2's, on VASP's grid, and any moments are within the PAW spheres. The plane waves had a cutoff of 500 eV, with Gaussian smearing of 0.2 eV, and energies are taken to zero width. It was relaxed on 4×4×1 k-points, and its energy is on 6×6×2. Each final structure was run with and without spin, on the coarser mesh, and the lower state kept. PBEsol and RPBE repeated the main sites as single points on r²SCAN's structures, at 500 and 500 eV. The structures were scaled by 0.987 for PBEsol and 1.026 for RPBE, which brings the pure host to that functional's own volume. There is no spin–orbit coupling, and no vibration or temperature. Neighbours are listed out to 3.54 Å, or to 1.22 times the nearest one's distance if that is more. The clean fault's and the perfect crystal's values are from smaller cells, with their own meshes and cutoffs.", "known_errors": "These segregation energies haven't been checked against measurements. Wider or longer cells, or denser k-meshes, moved the energies of ten substitutional solutes in nonmagnetic elemental metals by 0.005 eV (5%) on average, and at most by 0.02. Larger cells weren't tried in compounds. A search with three times the starts and no symmetry changed one of 13 cases drawn at random, none of them an interstitial, by over 0.01 eV. That was Ni in TiN, by 0.06, which can leave its site in several directions. A metal's expansion is an estimate, corrected by the finer mesh's stress and a guessed stiffness, and can differ by 0.05 Å from its relaxed structure's. Any checks and tests that are quoted were made in another program, our DFT code, on like cells. On six nonmagnetic solutes in metals, the two programs' segregation energies differed on average by 0.005 eV (6%) in r²SCAN, and 0.006 (9%) in PBEsol and RPBE.", "segregation_energy_on_the_lowest_site_found_in_the_fault's_own_layers_eV": {"r2SCAN": -0.097, "PBEsol": -0.116, "RPBE": -0.077}, "agreement": "The methods agree on the sign. They span 0.039, or 40% of their mean size.", "sites": [{"height_ang": -1.1, "segregation_energy_eV": {"r2SCAN": -0.097, "PBEsol": -0.116, "RPBE": -0.077}, "r2SCAN": {"neighbours_ang": "3 Ag at 2.231, 3 Ag at 2.273, 3 Ag at 3.521", "bader_charge_e": -1.0, "segregation_on_the_coarser_mesh_eV": -0.103}}, {"height_ang": -1.72, "segregation_energy_eV": {"r2SCAN": 0.376}, "r2SCAN": {"neighbours_ang": "1 Ag at 2.108, 3 Ag at 2.120, 9 Ag at 3.393, 3 Ag at 3.512", "bader_charge_e": -1.0, "segregation_on_the_coarser_mesh_eV": 0.384}}, {"height_ang": -3.01, "segregation_energy_eV": {"r2SCAN": 0.399}, "r2SCAN": {"neighbours_ang": "1 Ag at 2.112, 3 Ag at 2.119, 3 Ag at 3.390, 6 Ag at 3.403, 3 Ag at 3.486", "bader_charge_e": -1.0, "segregation_on_the_coarser_mesh_eV": 0.405}}, {"height_ang": -3.56, "segregation_energy_eV": {"r2SCAN": 0.0}, "r2SCAN": {"neighbours_ang": "6 Ag at 2.249", "bader_charge_e": -1.0, "segregation_on_the_coarser_mesh_eV": -0.001}}, {"height_ang": -5.39, "segregation_energy_eV": {"r2SCAN": 0.408}, "r2SCAN": {"neighbours_ang": "1 Ag at 2.111, 3 Ag at 2.117, 3 Ag at 3.392, 6 Ag at 3.400, 3 Ag at 3.493", "bader_charge_e": -1.0, "segregation_on_the_coarser_mesh_eV": 0.412}}, {"height_ang": -8.31, "role": "the reference", "stands_at_eV": 0.0, "r2SCAN": {"neighbours_ang": "6 Ag at 2.247", "bader_charge_e": -1.0}}], "clean_fault_r2SCAN": {"energy_mJ_per_m2": 9.3, "expansion_along_the_normal_ang": 0.01, "volume_for_each_site_ang3": 17.33}, "perfect_crystal_r2SCAN": {"space_group": "Fm-3m (225)", "unstrained_cell_to_which_the_indices_refer": {"a_ang": 4.106, "b_ang": 4.106, "c_ang": 4.106, "alpha": 90.0, "beta": 90.0, "gamma": 90.0}, "bulk_modulus_at_fixed_shape_and_sites_GPa": 103}, "structures_r2SCAN": {"about": "The atoms are those nearest the guest, in Å from it, with z along the fault's normal.", "cell_ang": [[8.711, -5.029, 0.0], [0.0, 10.058, 0.0], [0.0, 0.0, 33.229]], "at_a_height_of_-1.1_ang": ["O 0.000 0.000 0.000", "Ag -1.601 0.924 1.249", "Ag 0.000 -1.849 1.249", "Ag 1.601 0.924 1.249", "Ag -1.558 -0.899 -1.390", "Ag 0.000 1.799 -1.390", "Ag 1.558 -0.899 -1.390", "Ag -2.895 -1.672 1.105", "Ag 2.895 -1.672 1.105", "Ag 0.000 3.343 1.105", "Ag 2.905 1.677 -1.277", "Ag 0.000 -3.355 -1.277", "Ag -2.905 1.677 -1.277", "Ag 0.000 0.000 -3.677", "Ag -1.453 -0.839 3.529", "Ag 0.000 1.678 3.529", "Ag 1.453 -0.839 3.529", "Ag -2.934 3.378 1.110", "Ag 1.458 -4.230 1.110", "Ag -1.460 4.207 -1.285", "Ag 2.914 -3.368 -1.285", "Ag 1.468 2.522 -3.685", "Ag 2.918 0.010 -3.685", "Ag -1.450 -2.532 -3.685", "Ag 1.450 -2.532 -3.685", "Ag -2.918 0.010 -3.685", "Ag -1.468 2.522 -3.685", "Ag 2.939 1.697 3.541", "Ag 0.000 -3.394 3.541", "Ag -2.939 1.697 3.541"], "at_the_reference": ["O 0.000 0.000 0.000", "Ag -1.581 -0.913 1.311", "Ag -1.581 0.913 -1.311", "Ag 0.000 1.825 1.311", "Ag 0.000 -1.825 -1.311", "Ag 1.581 -0.913 1.311", "Ag 1.581 0.913 -1.311", "Ag -2.907 -1.678 -1.197", "Ag 2.907 1.678 1.197", "Ag 2.907 -1.678 -1.197", "Ag 0.000 -3.357 1.197", "Ag 0.000 3.357 -1.197", "Ag -2.907 1.678 1.197", "Ag 0.000 0.000 -3.597", "Ag 0.000 0.000 3.597", "Ag -2.919 3.372 -1.196", "Ag -1.461 4.214 1.196", "Ag 1.461 -4.214 -1.196", "Ag 2.919 -3.372 1.196", "Ag 1.452 2.534 -3.603", "Ag 1.468 2.524 3.603", "Ag 2.920 -0.009 -3.603", "Ag 2.920 0.009 3.603", "Ag -1.468 -2.524 -3.603", "Ag -1.452 -2.534 3.603", "Ag 1.468 -2.524 -3.603", "Ag 1.452 -2.534 3.603", "Ag -2.920 -0.009 -3.603", "Ag -2.920 0.009 3.603", "Ag -1.452 2.534 -3.603"]}, "run_times": ["r²SCAN relaxation of the perfect crystal, in VASP (1 atoms): 360 s on 16 vCPUs (AMD EPYC).", "r²SCAN relaxation of a fault, with single points of it and of the perfect crystal, in VASP (14 atoms): 1,988 s on 32 vCPUs (AMD EPYC).", "a search of a guest's sites and forms on the learned potential PET-MAD (168 atoms): 61 s on 16 vCPUs (AMD EPYC).", "r²SCAN runs of the wide cell without a guest, in VASP, 2 runs (168 atoms): 12,633 to 20,328 s each on 32 vCPUs (AMD EPYC, Intel Xeon).", "r²SCAN relaxation and single point of a guest at one site, in VASP, 5 runs (169 atoms): 46,154 to 64,990 s each on 32 vCPUs (AMD EPYC).", "r²SCAN relaxation and single point of a guest at one site, in VASP (169 atoms): 37,821 s on 60 vCPUs (Intel Xeon).", "PBEsol search for the perfect crystal's volume, in VASP (1 atoms): 79 s on 16 vCPUs (AMD EPYC).", "PBEsol single points on r²SCAN's structures, in VASP, 2 runs (169 atoms): 9,099 to 10,945 s each on 32 vCPUs (AMD EPYC, Intel Xeon).", "RPBE search for the perfect crystal's volume, in VASP (1 atoms): 108 s on 16 vCPUs (AMD EPYC).", "RPBE single points on r²SCAN's structures, in VASP, 2 runs (169 atoms): 11,586 to 14,307 s each on 32 vCPUs (AMD EPYC, Intel Xeon)."]}